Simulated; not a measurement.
{"formula": "Ag3AuF12", "space_group": "P-1", "property": "band gap", "method": {"name": "HSE06, without phonons or spin–orbit coupling", "program": "dft", "known_error": "We have no test on such magnets, and in our tests on 44 magnetic insulators of 3d metals HSE06 missed the measured gap by 0.7 eV on average."}, "notes": ["The least direct gap is taken within one spin.", "HSE06 with spin–orbit coupling isn't set up here for magnets.", "Spin–orbit coupling, which is left out, may change this gap.", "Coordinates of k are in the reciprocal axes of the conventional cell.", "The remaining notes are on the crystal's structure and ground state.", "Without a U, r²SCAN can turn an insulating oxide or halide with moments into a metal.", "r²SCAN can give a metal moments that are too large, or that the real one lacks, and can choose the wrong order."], "values": {"band_gap_eV": 0.95, "gap_type": "between opposite spins", "valence_top_at": "zone-boundary point k = (0.5, 0, 0)", "conduction_bottom_at": "zone-boundary point k = (0.5, 0.5, 0.5)", "least_direct_gap_eV": 1.26, "least_direct_gap_at": "zone-boundary point k = (0.5, 0.5, 0.5)", "band_gap_with_spin_orbit_eV": null, "sizes_of_the_largest_moments_within_atomic_spheres_μB": {"Ag": 0.57}}, "structure": {"cell": {"a": 5.248, "b": 5.722, "c": 7.834, "alpha": 79.6, "beta": 85.96, "gamma": 87.26}, "sites": [["Ag", "1a", 0, 0, 0], ["Ag", "1b", 0, 0, 0.5], ["Ag", "1e", 0.5, 0.5, 0], ["Au", "1h", 0.5, 0.5, 0.5], ["F", "2i", 0.1063, 0.0031, 0.746], ["F", "2i", 0.1812, 0.6596, 0.0733], ["F", "2i", 0.2272, 0.3475, 0.4152], ["F", "2i", 0.3428, 0.1962, 0.0611], ["F", "2i", 0.2936, 0.5211, 0.7079], ["F", "2i", 0.3629, 0.8093, 0.4026]], "relaxed_in": "r²SCAN", "starting_structure": "a guess, made by putting other elements into another crystal's structure, and relaxing or resizing it with learned potentials"}, "ground_state": {"method": "r²SCAN", "program": "dft", "energy_above_hull_meV_per_atom": 0, "band_gap_eV": 0.0, "band_gap_with_spin_orbit_eV": 0.0, "magnetic_order": "ferrimagnetic", "kind_of_order_is_decided_in_this_method": false}, "notes_on_the_results": {"notes": ["The valence top is in the spin of the negative moments, and the conduction bottom in the other.", "The structure was relaxed as a metal's, since r²SCAN leaves it no gap."]}, "run_times": {"this_property": ["HSE06 single point with band energies, 2 runs (16 atoms, 75 k-points, spin-polarised): 87 s (bands at 9 k-points) and 1.8 min (bands at 7 k-points) on 16 vCPUs (AMD EPYC).", "PBEsol+U single point, 2 runs (16 atoms, 12 k-points, spin-polarised): 8 to 11 s each on 4 vCPUs (AMD EPYC).", "PBEsol+U search for the lowest filling of the orbitals (16 atoms, 12 k-points, spin-polarised, light settings): 11 s on 4 vCPUs (AMD EPYC).", "HSE06 single point with band energies (16 atoms, 75 k-points, bands at 9 k-points, spin-polarised): 12 min on 16 vCPUs (AMD EPYC).", "Together these used 4.2 vCPU-hours."]}}